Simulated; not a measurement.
{"series": "The ideal strength of diamond-cubic Ge in tension along [1 1 1], with a guest on 1 of 16 Ge sites", "what_changes": "the guest", "about": "These values are gathered from the members' own records, and the series may have further members that aren't given here. A pair of members is compared in the methods that have both. The methods disagree on it if two put it in opposite orders, each by more than any stated margin, and it's otherwise too close to tell if one is within that margin. Signs are counted likewise. A percentage is null where the mean size is within the margin. Agreement between methods doesn't show that they're right.", "quantities": [{"quantity": "the peak stress, in GPa", "methods_and_checks": ["The ideal strength is the first peak of the true stress against the engineering strain, along a path that keeps the cell's periodicity and the symmetry that the load leaves. It is an upper bound for a crystal with no defects, and real ones usually fail far below it. But where a guest's first peak comes at under 65% of the strain of the pure host's, its path is followed on, and a clearly higher peak is given in its place, unless the cell keeps a strain of over 5% along the load, or a change in energy of over 0.2 eV, once it's unloaded from there. Each functional followed its own path in VASP 6.6.1 (a patched build), but any value of HSE06's is an estimate from a single point. Earlier instabilities were tested only in the pure host. Values of this sort haven't been checked against measurements."], "members": [{"member": "Be", "note": "HSE06's estimate is rough, since on its coarser k-mesh the same estimate of r²SCAN's own stress is 17% off.", "r2SCAN": 15.8, "PBEsol": 14.9, "RPBE": 12.1, "HSE06": 16.3}, {"member": "B", "note": "HSE06's estimate is rough, since on its coarser k-mesh the same estimate of r²SCAN's own stress is 25% off.", "r2SCAN": 14.6, "PBEsol": 14.0, "RPBE": 11.0, "HSE06": 15.6}, {"member": "C", "note": "HSE06's estimate is rough, since on its coarser k-mesh the same estimate of r²SCAN's own stress is 26% off.", "r2SCAN": 11.6, "PBEsol": 11.0, "RPBE": 8.07, "HSE06": 12.8}, {"member": "N", "note": "In r²SCAN the peak is a later one. The stress has a first peak of 2.68 GPa at a strain of 2.8%, where the guest probably rearranges, and then climbs higher. In RPBE the peak is a later one. The stress has a first peak of 1.59 GPa at a strain of 2.1%, where the guest probably rearranges, and then climbs higher. HSE06's estimate is rough, since on its coarser k-mesh the same estimate of r²SCAN's own stress is 23% off. In r²SCAN the structure changes abruptly, or the stress dips, just past 2.8% strain and 2.68 GPa, so its highest stress may be another form's. In PBEsol the structure changes abruptly, or the stress dips, just past 3.8% strain and 3.33 GPa, so its highest stress may be another form's. In RPBE the structure changes abruptly, or the stress dips, just past 2.1% strain and 1.59 GPa, so its highest stress may be another form's.", "r2SCAN": 11.4, "PBEsol": 10.2, "RPBE": 7.95, "HSE06": 11.5}, {"member": "O", "note": "HSE06's estimate is rough, since on its coarser k-mesh the same estimate of r²SCAN's own stress is 20% off. The guest's cell distorts with no load, and only one of that distortion's orientations to the load was followed.", "r2SCAN": 11.4, "PBEsol": 10.3, "RPBE": 8.3, "HSE06": 11.7}, {"member": "Mg", "note": "HSE06's estimate is rough, since on its coarser k-mesh the same estimate of r²SCAN's own stress is 20% off.", "r2SCAN": 11.6, "PBEsol": 10.4, "RPBE": 8.67, "HSE06": 11.8}, {"member": "Al", "note": "HSE06's estimate is rough, since on its coarser k-mesh the same estimate of r²SCAN's own stress is 18% off.", "r2SCAN": 15.0, "PBEsol": 13.7, "RPBE": 11.3, "HSE06": 15.3}, {"member": "Si", "note": "HSE06's estimate is rough, since on its coarser k-mesh the same estimate of r²SCAN's own stress is 19% off.", "r2SCAN": 15.0, "PBEsol": 14.0, "RPBE": 11.3, "HSE06": 15.4}, {"member": "P", "note": "HSE06's estimate is rough, since on its coarser k-mesh the same estimate of r²SCAN's own stress is 8% off.", "r2SCAN": 12.4, "PBEsol": 11.9, "RPBE": 9.29, "HSE06": 12.8}, {"member": "S", "note": "HSE06's estimate is rough, since on its coarser k-mesh the same estimate of r²SCAN's own stress is 12% off.", "r2SCAN": 10.4, "PBEsol": 10.0, "RPBE": 7.69, "HSE06": 10.7}, {"member": "Ti", "note": "HSE06's estimate is rough, since on its coarser k-mesh the same estimate of r²SCAN's own stress is 20% off.", "r2SCAN": 12.9, "PBEsol": 11.7, "RPBE": 9.94, "HSE06": 13.2}, {"member": "Zn", "note": "HSE06's estimate is rough, since on its coarser k-mesh the same estimate of r²SCAN's own stress is 23% off.", "r2SCAN": 14.0, "PBEsol": 13.0, "RPBE": 10.2, "HSE06": 14.3}, {"member": "Ga", "note": "HSE06's estimate is rough, since on its coarser k-mesh the same estimate of r²SCAN's own stress is 20% off.", "r2SCAN": 14.9, "PBEsol": 13.9, "RPBE": 11.2, "HSE06": 15.6}, {"member": "As", "note": "HSE06's estimate is rough, since on its coarser k-mesh the same estimate of r²SCAN's own stress is 7% off.", "r2SCAN": 12.4, "PBEsol": 12.0, "RPBE": 9.45, "HSE06": 12.9}, {"member": "Se", "note": "HSE06's estimate is rough, since on its coarser k-mesh the same estimate of r²SCAN's own stress is 6% off.", "r2SCAN": 10.2, "PBEsol": 9.89, "RPBE": 7.58, "HSE06": 10.7}, {"member": "In", "note": "HSE06's estimate is rough, since on its coarser k-mesh the same estimate of r²SCAN's own stress is 19% off.", "r2SCAN": 12.8, "PBEsol": 11.8, "RPBE": 9.42, "HSE06": 13.3}, {"member": "Sn", "note": "HSE06's estimate is rough, since on its coarser k-mesh the same estimate of r²SCAN's own stress is 18% off.", "r2SCAN": 13.4, "PBEsol": 12.6, "RPBE": 10.1, "HSE06": 13.9}, {"member": "Sb", "note": "HSE06's estimate is rough, since on its coarser k-mesh the same estimate of r²SCAN's own stress is 6% off.", "r2SCAN": 11.9, "PBEsol": 11.6, "RPBE": 9.24, "HSE06": 12.3}, {"member": "Te", "note": "In r²SCAN the peak is a later one. The stress has a first peak of 7.81 GPa at a strain of 8.1%, where the guest probably rearranges, and then climbs higher. In PBEsol the peak is a later one. The stress has a first peak of 6.0 GPa at a strain of 6.2%, where the guest probably rearranges, and then climbs higher. HSE06's estimate is rough, since on its coarser k-mesh the same estimate of r²SCAN's own stress is 8% off. In r²SCAN the structure changes abruptly, or the stress dips, just past 8.1% strain and 7.81 GPa, so its highest stress may be another form's. In PBEsol the structure changes abruptly, or the stress dips, just past 6.2% strain and 6.0 GPa, so its highest stress may be another form's. The guest's cell distorts with no load, and only one of that distortion's orientations to the load was followed.", "r2SCAN": 9.56, "PBEsol": 9.73, "RPBE": 7.26, "HSE06": 9.71}, {"member": "Pb", "note": "HSE06's estimate is rough, since on its coarser k-mesh the same estimate of r²SCAN's own stress is 20% off.", "r2SCAN": 12.3, "PBEsol": 11.2, "RPBE": 8.96, "HSE06": 12.7}, {"member": "Bi", "note": "HSE06's estimate is rough, since on its coarser k-mesh the same estimate of r²SCAN's own stress is 7% off. In r²SCAN the structure changes abruptly, or the stress dips, just past 11.9% strain and 9.81 GPa, so its highest stress may be another form's.", "r2SCAN": 11.2, "PBEsol": 10.9, "RPBE": 8.63, "HSE06": 11.8}], "agreement": {"margin": 0.2, "all methods": {"on_each_member's_sign": {"agree": 21, "disagree": 0}, "on_each_pair's_order": {"agree": 173, "disagree": 8, "too_close_to_tell": 29}}, "PBEsol against r2SCAN": {"on_each_member's_sign": {"agree": 21, "disagree": 0}, "on_each_pair's_order": {"agree": 179, "disagree": 4, "too_close_to_tell": 27}, "mean_difference": -0.764, "mean_absolute_difference_as_percent_of_the_mean_size": 6.2, "mean_absolute_difference_in_changes_between_members_as_percent_of_their_mean_size": 22.5}, "RPBE against r2SCAN": {"on_each_member's_sign": {"agree": 21, "disagree": 0}, "on_each_pair's_order": {"agree": 184, "disagree": 2, "too_close_to_tell": 24}, "mean_difference": -3.2, "mean_absolute_difference_as_percent_of_the_mean_size": 25.3, "mean_absolute_difference_in_changes_between_members_as_percent_of_their_mean_size": 25.7}, "HSE06 against r2SCAN": {"on_each_member's_sign": {"agree": 21, "disagree": 0}, "on_each_pair's_order": {"agree": 186, "disagree": 2, "too_close_to_tell": 22}, "mean_difference": 0.455, "mean_absolute_difference_as_percent_of_the_mean_size": 3.6, "mean_absolute_difference_in_changes_between_members_as_percent_of_their_mean_size": 13.4}}}, {"quantity": "the peak stress's change from the pure host's, in per cent", "methods_and_checks": ["The ideal strength is the first peak of the true stress against the engineering strain, along a path that keeps the cell's periodicity and the symmetry that the load leaves. It is an upper bound for a crystal with no defects, and real ones usually fail far below it. But where a guest's first peak comes at under 65% of the strain of the pure host's, its path is followed on, and a clearly higher peak is given in its place, unless the cell keeps a strain of over 5% along the load, or a change in energy of over 0.2 eV, once it's unloaded from there. Each functional followed its own path in VASP 6.6.1 (a patched build), but any value of HSE06's is an estimate from a single point. Earlier instabilities were tested only in the pure host. Values of this sort haven't been checked against measurements."], "members": [{"member": "Be", "note": "HSE06's estimate is rough, since on its coarser k-mesh the same estimate of r²SCAN's own stress is 17% off.", "r2SCAN": 8.7, "PBEsol": 10.0, "RPBE": 10.7}, {"member": "B", "note": "HSE06's estimate is rough, since on its coarser k-mesh the same estimate of r²SCAN's own stress is 25% off.", "r2SCAN": 0.4, "PBEsol": 3.2, "RPBE": 0.9}, {"member": "C", "note": "HSE06's estimate is rough, since on its coarser k-mesh the same estimate of r²SCAN's own stress is 26% off.", "r2SCAN": -20.6, "PBEsol": -18.9, "RPBE": -26.0}, {"member": "N", "note": "In r²SCAN the peak is a later one. The stress has a first peak of 2.68 GPa at a strain of 2.8%, where the guest probably rearranges, and then climbs higher. In RPBE the peak is a later one. The stress has a first peak of 1.59 GPa at a strain of 2.1%, where the guest probably rearranges, and then climbs higher. HSE06's estimate is rough, since on its coarser k-mesh the same estimate of r²SCAN's own stress is 23% off. In r²SCAN the structure changes abruptly, or the stress dips, just past 2.8% strain and 2.68 GPa, so its highest stress may be another form's. In PBEsol the structure changes abruptly, or the stress dips, just past 3.8% strain and 3.33 GPa, so its highest stress may be another form's. In RPBE the structure changes abruptly, or the stress dips, just past 2.1% strain and 1.59 GPa, so its highest stress may be another form's.", "r2SCAN": -21.5, "PBEsol": -24.7, "RPBE": -27.1}, {"member": "O", "note": "HSE06's estimate is rough, since on its coarser k-mesh the same estimate of r²SCAN's own stress is 20% off. The guest's cell distorts with no load, and only one of that distortion's orientations to the load was followed.", "r2SCAN": -21.6, "PBEsol": -24.3, "RPBE": -23.9}, {"member": "Mg", "note": "HSE06's estimate is rough, since on its coarser k-mesh the same estimate of r²SCAN's own stress is 20% off.", "r2SCAN": -20.5, "PBEsol": -23.2, "RPBE": -20.5}, {"member": "Al", "note": "HSE06's estimate is rough, since on its coarser k-mesh the same estimate of r²SCAN's own stress is 18% off.", "r2SCAN": 2.8, "PBEsol": 1.0, "RPBE": 3.3}, {"member": "Si", "note": "HSE06's estimate is rough, since on its coarser k-mesh the same estimate of r²SCAN's own stress is 19% off.", "r2SCAN": 3.0, "PBEsol": 2.9, "RPBE": 3.7}, {"member": "P", "note": "HSE06's estimate is rough, since on its coarser k-mesh the same estimate of r²SCAN's own stress is 8% off.", "r2SCAN": -15.0, "PBEsol": -12.4, "RPBE": -14.8}, {"member": "S", "note": "HSE06's estimate is rough, since on its coarser k-mesh the same estimate of r²SCAN's own stress is 12% off.", "r2SCAN": -28.7, "PBEsol": -26.3, "RPBE": -29.5}, {"member": "Ti", "note": "HSE06's estimate is rough, since on its coarser k-mesh the same estimate of r²SCAN's own stress is 20% off.", "r2SCAN": -11.4, "PBEsol": -13.9, "RPBE": -8.8}, {"member": "Zn", "note": "HSE06's estimate is rough, since on its coarser k-mesh the same estimate of r²SCAN's own stress is 23% off.", "r2SCAN": -4.0, "PBEsol": -4.3, "RPBE": -6.0}, {"member": "Ga", "note": "HSE06's estimate is rough, since on its coarser k-mesh the same estimate of r²SCAN's own stress is 20% off.", "r2SCAN": 2.6, "PBEsol": 2.1, "RPBE": 2.4}, {"member": "As", "note": "HSE06's estimate is rough, since on its coarser k-mesh the same estimate of r²SCAN's own stress is 7% off.", "r2SCAN": -14.6, "PBEsol": -11.4, "RPBE": -13.3}, {"member": "Se", "note": "HSE06's estimate is rough, since on its coarser k-mesh the same estimate of r²SCAN's own stress is 6% off.", "r2SCAN": -29.7, "PBEsol": -27.2, "RPBE": -30.5}, {"member": "In", "note": "HSE06's estimate is rough, since on its coarser k-mesh the same estimate of r²SCAN's own stress is 19% off.", "r2SCAN": -12.1, "PBEsol": -13.2, "RPBE": -13.6}, {"member": "Sn", "note": "HSE06's estimate is rough, since on its coarser k-mesh the same estimate of r²SCAN's own stress is 18% off.", "r2SCAN": -7.7, "PBEsol": -7.5, "RPBE": -7.6}, {"member": "Sb", "note": "HSE06's estimate is rough, since on its coarser k-mesh the same estimate of r²SCAN's own stress is 6% off.", "r2SCAN": -18.5, "PBEsol": -14.4, "RPBE": -15.2}, {"member": "Te", "note": "In r²SCAN the peak is a later one. The stress has a first peak of 7.81 GPa at a strain of 8.1%, where the guest probably rearranges, and then climbs higher. In PBEsol the peak is a later one. The stress has a first peak of 6.0 GPa at a strain of 6.2%, where the guest probably rearranges, and then climbs higher. HSE06's estimate is rough, since on its coarser k-mesh the same estimate of r²SCAN's own stress is 8% off. In r²SCAN the structure changes abruptly, or the stress dips, just past 8.1% strain and 7.81 GPa, so its highest stress may be another form's. In PBEsol the structure changes abruptly, or the stress dips, just past 6.2% strain and 6.0 GPa, so its highest stress may be another form's. The guest's cell distorts with no load, and only one of that distortion's orientations to the load was followed.", "r2SCAN": -34.3, "PBEsol": -28.4, "RPBE": -33.4}, {"member": "Pb", "note": "HSE06's estimate is rough, since on its coarser k-mesh the same estimate of r²SCAN's own stress is 20% off.", "r2SCAN": -15.8, "PBEsol": -17.6, "RPBE": -17.8}, {"member": "Bi", "note": "HSE06's estimate is rough, since on its coarser k-mesh the same estimate of r²SCAN's own stress is 7% off. In r²SCAN the structure changes abruptly, or the stress dips, just past 11.9% strain and 9.81 GPa, so its highest stress may be another form's.", "r2SCAN": -22.9, "PBEsol": -19.9, "RPBE": -20.8}], "agreement": {"margin": 2.0, "all methods": {"on_each_member's_sign": {"agree": 19, "disagree": 0, "too_close_to_tell": 2}, "on_each_pair's_order": {"agree": 173, "disagree": 7, "too_close_to_tell": 30}}, "PBEsol against r2SCAN": {"on_each_member's_sign": {"agree": 19, "disagree": 0, "too_close_to_tell": 2}, "on_each_pair's_order": {"agree": 176, "disagree": 4, "too_close_to_tell": 30}, "mean_difference": 0.619, "mean_absolute_difference_as_percent_of_the_mean_size": 14.7, "mean_absolute_difference_in_changes_between_members_as_percent_of_their_mean_size": 21.5}, "RPBE against r2SCAN": {"on_each_member's_sign": {"agree": 20, "disagree": 0, "too_close_to_tell": 1}, "on_each_pair's_order": {"agree": 182, "disagree": 2, "too_close_to_tell": 26}, "mean_difference": -0.305, "mean_absolute_difference_as_percent_of_the_mean_size": 11.0, "mean_absolute_difference_in_changes_between_members_as_percent_of_their_mean_size": 18.2}}}]}